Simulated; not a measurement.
{"formula": "GaMo3Te3", "space_group": "P6_3/m", "property": "orbital make-up of the electronic states", "method": {"name": "r²SCAN+rVV10, with Löwdin's projections of the states", "program": "our DFT code", "known_error": "In our tests on 61 crystals, our DFT code and VASP agreed within 0.05 eV on a centre and 1 point on a share nine times in ten, but another choice of orbitals often changes a share by 10 to 60% of itself, and typically moves a centre by 0.1 eV, or by 0.3 for an early metal's d and 0.7 for a metal's p."}, "notes": ["Our DFT code projects the states on free atoms' orbitals, made orthogonal by Löwdin's method, and our own script averages over energy, so counts and shares are approximate.", "A shell's centre is the mean energy of the middle 80% of its filled states, over all its element's atoms, and its marks are the means around their 10% and 90% points. Its count includes its share of the bonds, so a formally empty shell has one too.", "Energies are from the Fermi level, and states are counted down to −17 eV. A shell may have gaps between its marks, so its centre is a mean and needn't be a level. Weight in a distant band can pull a mark far out, and the centre too.", "Densities of states are of both spins, and are converged to about 5%, except beside narrow peaks and in dips. Those at the Fermi level are averaged over about 0.1 eV, so beside a steep edge they take in its tail.", "The rest of the states lies in shells that aren't named, such as most elements' outer s, or in no orbital, as between the atoms. Most metals' empty p shells aren't projected on, so their neighbours' counts and shares take in part of that weight.", "These states are calculated without spin–orbit coupling, which would split Te 5p."], "caution": "The crystal's structure or ground state is in some doubt; see the notes after the results.", "values": {"filled_shells": {"Ga 4s": {"electrons_per_atom": 1.9, "centre_eV": -5.22, "lower_mark_eV": -7.0, "upper_mark_eV": -2.0}, "Ga 4p": {"electrons_per_atom": 1.2, "centre_eV": null, "lower_mark_eV": null, "upper_mark_eV": -1.7}, "Mo 4d": {"electrons_per_atom": 5.2, "centre_eV": -3.09, "lower_mark_eV": -5.6, "upper_mark_eV": -1.4}, "Te 5s": {"electrons_per_atom": 1.7, "centre_eV": -12.03, "lower_mark_eV": -12.7, "upper_mark_eV": -7.8}, "Te 5p": {"electrons_per_atom": 4.3, "centre_eV": -3.58, "lower_mark_eV": -6.0, "upper_mark_eV": -1.5}}, "states_at_the_fermi_level_per_eV_per_atom": 0.075, "mean_states_per_eV_per_atom_in_ranges_from_the_fermi_level": {"−1.5 to 0 eV": 0.32, "−0.3 to 0 eV": 0.046, "0 to 0.3 eV": 0.31, "0 to 1.5 eV": 0.81}, "shares_at_the_fermi_level_percent": {"Mo 4d": 77, "Te 5p": 14, "Ga 4p": 5, "Te 5s": 1, "the rest": 3}, "states_at_the_fermi_level_per_eV_per_atom_of_its_element": {"Ga 4s": 0.001, "Ga 4p": 0.025, "Mo 4d": 0.13, "Te 5s": 0.002, "Te 5p": 0.024}}, "structure": {"cell": {"a": 9.212, "c": 4.584}, "sites": [["Ga", "2c", "1/3", "2/3", 0.25], ["Mo", "6h", 0.0386, 0.181, 0.25], ["Te", "6h", 0.3873, 0.3049, 0.25]], "relaxed_in": "r²SCAN+rVV10", "starting_structure": "a guess, made by putting other elements into another crystal's structure, and relaxing or resizing it with learned potentials"}, "ground_state": {"method": "r²SCAN+rVV10", "program": "our DFT code", "energy_above_hull_meV_per_atom": 83, "magnetic_order": "none"}, "notes_on_the_results": {"notes": ["Part of Ga 4p lies far down, among the s bands, which pull its lower mark down to −12.3 eV, and can pull its centre too, which comes out at −5.03 eV, so neither is given as a value.", "Within 1.5 eV of the Fermi level the density of states, per eV and atom and averaged over about 0.1 eV, is highest (1.34) at the lower end of that range. Within 1.5 eV of the Fermi level it is lowest (0.046) at −0.20 eV.", "The remaining notes are on the crystal's structure and ground state.", "The ground state's bands, in r²SCAN+rVV10, touch or overlap only slightly, and that functional can close a real gap."]}, "run_times": {"this_property": ["Our DFT code, r²SCAN+rVV10 single point with density of states (14 atoms, 112 k-points, 1,134-point k-mesh for the density of states): 67 s on 16 vCPUs (Intel Xeon)."]}}